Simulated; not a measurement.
{"property": "nucleation of a metal on a surface: a small cluster", "metal": "Ru", "atoms": 2, "substrate": "Ge(100)-(2×1), with one H on each dimer atom", "series": ["Ru clusters on Ge(100)-(2×1), with one H on each dimer atom, by the number of atoms", "Clusters of 2 atoms on Ge(100)-(2×1), with one H on each dimer atom, by the metal", "Clusters of 2 Ru atoms, by the substrate"], "slab": "The slab was cut from the bulk crystal, with 7 atomic layers and an H-capped back. The lowest 2 layers and their H are held. Its cell has 80 atoms.", "method": "Plane-wave PAW DFT, with a dipole correction, a 2×2 k-mesh shifted off Γ and 0.03 eV of Gaussian smearing, from which the energies are extrapolated to none. r²SCAN+rVV10 (cutoff 510 eV) chose the structures. PBEsol (510 eV) and rev-vdW-DF2 (510 eV) relaxed those again wherever they give a value, with no wider search. All are on r²SCAN+rVV10's lattice. HSE06+D3(BJ) (510 eV) gives single points on r²SCAN+rVV10's structures. In the DFT code each final energy had a search for lower electronic states with collinear spins, which doesn't try every magnetic order. There is no spin–orbit, zero-point or thermal term, and no vibrations were calculated. The free atom is in each method's lowest state, which needn't be the real atom's.", "search": "The learned potentials PET-MAD-S v1.6.0 and PET-OMat-S v1.0.0 (with D3) and a third one relaxed 486 random, grown and altered starts, some of them as deep as the lone adatom, and any that split or came within 4.3 Å of its periodic image was dropped. r²SCAN+rVV10 at 450 eV on a 1×1 k-mesh shifted off Γ began to relax 12 of their low structures, and went on with 6, of which 3 had the full settings. A potential also chose some of the relaxations' steps, but every structure here ends on DFT's own forces (at most 0.06 eV/Å, or 0.08 in the other relaxed methods). The lone adatom was relaxed from a structure that another search had found.", "definitions": "On the learned potentials most of this metal's clusters break bonds of this surface, so flat and heaped ones aren't compared. The energies are of the lowest structure that was met by relaxing clusters onto the surface, and include any reaction, so the binding against free atoms is only a lower bound. A positive binding is a gain.", "known_errors": "This method missed our own marks against measurements. In r²SCAN+rVV10, dimers' binding on metals had a median error of 47% (0.09 eV; always guessing the measured median gives 34%), too strong in 6 of 14, with the right sign in 10 of 11 changes over 0.1 eV. Lone atoms' binding, nearly all on metals, had a median error of 26% (0.53 eV; always guessing the measured median gives 15%), too strong in 21 of 26, with the right sign in 48 of 62 changes over 0.1 eV. Whether the flat cluster of six is the lower gave the observed wetting in 50 of 59 pairs, and wrongly said 'wets' in 9 and 'does not wet' in 0, while guessing that metals alone are wetted gets 50. No nitride, silica or passivated face was among these. A search of twice the effort from another seed, on 5 random pairs of this sort, ended over 0.1 eV lower for 3 of 10 structures and as much higher for 1 (by at most 0.6 eV, or 4% of that one's binding against free atoms).", "doubts": ["Some of these results are doubtful; see the notes after them."], "energies_eV": {"binding per atom, against lone adatoms": {"r²SCAN+rVV10": 0.34, "PBEsol": 0.25, "rev-vdW-DF2": -0.02, "HSE06+D3(BJ)": 0.25}, "energy per atom over the bulk metal": {"r²SCAN+rVV10": 2.03, "PBEsol": 1.67, "rev-vdW-DF2": 1.79}, "binding per atom, against free atoms": {"r²SCAN+rVV10": 4.64, "PBEsol": 6.09, "rev-vdW-DF2": 5.37, "HSE06+D3(BJ)": 4.07}}, "agreement_on_the_sign": {"binding per atom, against lone adatoms": "too close to tell, as a value is within 0.04 eV of zero"}, "structures_in_r²SCAN+rVV10": {"surface_cell_ang": [[11.31, 0.0], [0.0, 11.31]], "lowest": {"shape": "a line", "distances_between_neighbours_ang": [2.99], "each_atom's_nearest_in_the_slab_ang": ["Ge 2.36, Ge 2.57, Ge 2.58, Ge 2.61, Ge 2.63", "H 1.60, H 1.61, Ge 2.33, Ge 2.40, Ge 2.41, Ge 2.65"], "heights_over_the_clean_slab's_highest_atom_but_H_ang": [-1.19, 1.08], "slab_bonds_parted": {"Ge–Ge": 2, "Ge–H": 2}, "largest_move_of_a_slab_atom_but_H_ang": 1.2, "bader_charge_e": -0.36, "atoms'_Hirshfeld_moments_muB": [0.0, 0.0], "moment_of_the_cell_muB": 0.0, "highest_filled_and_lowest_empty_level_on_the_mesh_from_the_vacuum_eV": [-4.75, -4.24], "binding_within_the_cluster_lifted_off_and_frozen_eV": 1.35, "binding_of_that_frozen_cluster_to_the_slab_eV": 7.92, "distance_to_its_periodic_image_ang": 9.8, "atoms_from_its_middle_ang": ["Ru -0.32 -0.91 -1.14", "Ru 0.32 0.91 1.14"], "nearest_slab_atoms_ang": ["H 0.35 1.80 2.47", "H 0.44 0.15 2.55", "Ge -1.89 0.69 0.42", "Ge 0.96 -1.37 0.80", "Ge 1.69 2.57 0.06", "Ge 1.25 0.29 -2.77", "Ge -2.89 -1.13 -1.22", "Ge -0.21 1.69 -1.35", "Ge -0.30 -3.55 -1.12", "Ge -1.72 -2.58 -2.83", "Ge 2.55 -1.07 -1.11", "Ge -0.27 -1.08 -4.12", "Ge 3.53 0.90 0.02"]}}, "states_in_HSE06+D3(BJ)": {"lowest": {"moment_of_the_cell_muB": 0.0, "highest_filled_and_lowest_empty_level_on_the_mesh_from_the_vacuum_eV": [-4.95, -4.04]}, "clean slab": {"band_edges_from_the_vacuum_on_a_2x2_mesh_through_Gamma_eV": [-5.07, -3.34]}}, "lone_adatom": {"binding_against_the_free_atom_eV": {"r²SCAN+rVV10": 4.3, "PBEsol": 5.84, "rev-vdW-DF2": 5.39, "HSE06+D3(BJ)": 3.82}, "in_r²SCAN+rVV10": {"each_atom's_nearest_in_the_slab_ang": ["H 1.58, H 1.58, Ge 2.45, Ge 2.45, Ge 2.76, Ge 2.76, Ge 2.77, Ge 2.78"], "heights_over_the_clean_slab's_highest_atom_but_H_ang": [-0.43], "slab_bonds_parted": {"Ge–Ge": 1, "Ge–H": 2}, "largest_move_of_a_slab_atom_but_H_ang": 1.14, "bader_charge_e": -0.12, "atoms'_Hirshfeld_moments_muB": [0.0], "moment_of_the_cell_muB": 0.0, "highest_filled_and_lowest_empty_level_on_the_mesh_from_the_vacuum_eV": [-4.82, -4.39]}}, "free_atom's_unpaired_electrons": {"r²SCAN+rVV10": 4.0, "PBEsol": 4.0, "rev-vdW-DF2": 4.0, "HSE06+D3(BJ)": 4.0}, "bulk_metal_cohesive_energy_eV": {"r²SCAN+rVV10": 6.67, "PBEsol": 7.77, "rev-vdW-DF2": 7.16}, "clean_slab_in_r²SCAN+rVV10": {"band_edges_from_the_vacuum_on_a_2x2_mesh_through_Gamma_eV": [-4.9, -3.54]}, "notes_on_the_results": {"doubts": ["An atom of the lowest cluster lies 1.2 Å below the slab's highest atom but H, and so in the surface or a hollow of it.", "On the learned potentials, bonds of the slab parted under 100% of the clusters of four that were let down on it. Such structures are many, so a lower one may well have been missed, for the lone adatom too."]}, "run_times": ["relaxations with a learned potential, and not DFT, 3 runs (81 to 82 atoms): 7 to 16 s each on one shared H100.", "search for a cluster's structures on the learned potential PET-MAD-S v1.6.0, 2 runs (81 to 82 atoms): 386 to 909 s each on 8 vCPUs (AMD EPYC).", "search for a cluster's structures on the learned potential PET-OMat-S v1.0.0, 2 runs (81 to 82 atoms): 424 to 696 s each on 8 vCPUs (AMD EPYC).", "r²SCAN+rVV10 points of a first look at a cluster, in the DFT code, 11 runs (81 to 82 atoms): 259 to 911 s each on 8 vCPUs (AMD EPYC 9755, Intel Xeon).", "r²SCAN+rVV10 points of a first look at a cluster (first steps chosen on PET-MAD-S v1.6.0, corrected to them), in the DFT code, 2 runs (81 to 82 atoms): 464 to 623 s each on 8 vCPUs (AMD EPYC 9755).", "r²SCAN+rVV10 points of a first look at a cluster (first steps chosen on PET-OMat-S v1.0.0, corrected to them), in the DFT code, 3 runs (81 to 82 atoms): 267 to 525 s each on 8 vCPUs (AMD EPYC 9755).", "r²SCAN+rVV10 points that relax a cluster, in the DFT code, 4 runs (81 to 82 atoms): 41 to 250 s each on 8 vCPUs (AMD EPYC 9755).", "r²SCAN+rVV10 points that relax a cluster (first steps chosen on PET-OMat-S v1.0.0, corrected to them), in the DFT code, 2 runs (81 to 82 atoms): 44 to 1,019 s each on 8 vCPUs (AMD EPYC 9755).", "r²SCAN+rVV10 points that relax a cluster (first steps chosen on PET-MAD-S v1.6.0, corrected to them), in the DFT code, 2 runs (81 to 82 atoms): 79 to 241 s each on 8 vCPUs (AMD EPYC 9755).", "r²SCAN+rVV10 points that relax a cluster, with the search for lower states (first steps chosen on PET-OMat-S v1.0.0, corrected to them), in the DFT code (82 atoms): 816 s on 16 vCPUs (AMD EPYC 9755).", "r²SCAN+rVV10 points that relax a cluster, with the search for lower states, in the DFT code, 2 runs (81 to 82 atoms): 461 to 466 s each on 16 vCPUs (AMD EPYC, Intel Xeon 6975P-C).", "search for a cluster's structures at the lone adatom's depth, on the learned potential PET-MAD-S v1.6.0 (82 atoms): 174 s on 16 vCPUs (AMD EPYC).", "search for a cluster's structures at the lone adatom's depth, on the learned potential PET-OMat-S v1.0.0 (82 atoms): 141 s on 16 vCPUs (AMD EPYC).", "r²SCAN+rVV10 points of a first look at a cluster (first steps chosen on PET-MAD-S v1.6.0, corrected to them), in the DFT code, 2 runs (82 atoms): 23 to 34 s each on one H100.", "r²SCAN+rVV10 points of a first look at a cluster (first steps chosen on PET-OMat-S v1.0.0, corrected to them), in the DFT code, 2 runs (82 atoms): 23 s each on one H100.", "r²SCAN+rVV10 points that relax a cluster (first steps chosen on PET-MAD-S v1.6.0, corrected to them), in the DFT code (82 atoms): 38 s on one H100.", "r²SCAN+rVV10 points that relax a cluster (first steps chosen on PET-OMat-S v1.0.0, corrected to them), in the DFT code (82 atoms): 18 s on one H100.", "r²SCAN+rVV10 points that relax a cluster, with the search for lower states (first steps chosen on PET-MAD-S v1.6.0, corrected to them), in the DFT code (82 atoms): 55 s on one H100.", "PBEsol points that relax a cluster, with the search for lower states (first steps chosen on PET-MAD-S v1.6.0, corrected to them), in the DFT code (82 atoms): 32 s on one H100.", "rev-vdW-DF2 points that relax a cluster, with the search for lower states (first steps chosen on PET-MAD-S v1.6.0, corrected to them), in the DFT code (82 atoms): 27 s on one H100.", "HSE06+D3(BJ) single point of a cluster on its slab, with the search for lower states, in the DFT code, 2 runs (81 to 82 atoms): 65 to 69 s each on one H100.", "r²SCAN+rVV10 single points of a cluster lifted off its slab, with the search for lower states, in the DFT code (2 atoms): 16 s on one H100.", "r²SCAN+rVV10 relaxation of a clean slab (80 atoms): 316 s on 16 vCPUs (AMD EPYC 9755).", "test of whether clusters break a slab's bonds, on the learned potential PET-MAD-S v1.6.0 (84 atoms): 222 s on 4 vCPUs (Intel Xeon).", "test of whether clusters break a slab's bonds, on the learned potential PET-OMat-S v1.0.0 (84 atoms): 139 s on 4 vCPUs (Intel Xeon).", "drawing of a cluster's random starts, 5 runs (81 to 83 atoms): 3 to 4 s each on 4 vCPUs (AMD EPYC).", "r²SCAN+rVV10 points that relax a cluster, with the search for lower states (first steps chosen on PET-MAD-S v1.6.0, corrected to them), in the DFT code (81 atoms): 312 s on 16 vCPUs (AMD EPYC).", "PBEsol relaxation of a clean slab, 2 runs (80 atoms): 43 to 98 s each on 16 vCPUs (AMD EPYC, AMD EPYC 9755).", "PBEsol points that relax a cluster, with the search for lower states (first steps chosen on PET-MAD-S v1.6.0, corrected to them), in the DFT code (81 atoms): 345 s on 16 vCPUs (AMD EPYC 9755).", "rev-vdW-DF2 relaxation of a clean slab, 2 runs (80 atoms): 25 to 334 s each on 16 vCPUs (AMD EPYC, Intel Xeon).", "rev-vdW-DF2 points that relax a cluster, with the search for lower states (first steps chosen on PET-MAD-S v1.6.0, corrected to them), in the DFT code (81 atoms): 147 s on 16 vCPUs (AMD EPYC).", "HSE06+D3(BJ) single point of a cluster on its slab, with the search for lower states, in the DFT code (81 atoms): 2,445 s on 32 vCPUs (AMD EPYC 9755).", "r²SCAN+rVV10 points that relax a cluster, with the search for lower states, in the DFT code (81 atoms): 21 s on one H100.", "PBEsol points that relax a cluster, with the search for lower states, in the DFT code (81 atoms): 20 s on one H100.", "rev-vdW-DF2 points that relax a cluster, with the search for lower states, in the DFT code (81 atoms): 33 s on one H100.", "r²SCAN+rVV10 single point of a clean slab, with the search for lower states, in the DFT code (80 atoms): 222 s on 16 vCPUs (Intel Xeon 6975P-C).", "r²SCAN+rVV10 states of a free atom in the DFT code (1 atoms): 43 s on 8 vCPUs (AMD EPYC).", "r²SCAN+rVV10 relaxation of a bulk metal in the DFT code (2 atoms): 17 s on 8 vCPUs (AMD EPYC).", "r²SCAN+rVV10 single point of a clean slab, for its band edges, in the DFT code (80 atoms): 12 s on 32 vCPUs (Intel Xeon).", "PBEsol single point of a clean slab, with the search for lower states, in the DFT code (80 atoms): 71 s on 16 vCPUs (AMD EPYC 9R45).", "PBEsol states of a free atom in the DFT code (1 atoms): 14 s on 8 vCPUs (AMD EPYC).", "PBEsol relaxation of a bulk metal in the DFT code (2 atoms): 10 s on 8 vCPUs (AMD EPYC).", "rev-vdW-DF2 single point of a clean slab, with the search for lower states, in the DFT code (80 atoms): 356 s on 16 vCPUs (Intel Xeon).", "rev-vdW-DF2 states of a free atom in the DFT code (1 atoms): 30 s on 8 vCPUs (AMD EPYC).", "rev-vdW-DF2 relaxation of a bulk metal in the DFT code (2 atoms): 11 s on 8 vCPUs (AMD EPYC).", "HSE06+D3(BJ) single point of a clean slab, with the search for lower states, in the DFT code (80 atoms): 2,283 s on 32 vCPUs (AMD EPYC 9755).", "HSE06+D3(BJ) states of a free atom in the DFT code (1 atoms): 48 s on 8 vCPUs (AMD EPYC).", "HSE06+D3(BJ) single point of a clean slab, for its band edges, in the DFT code (80 atoms): 117 s on 32 vCPUs (AMD EPYC 9755)."]}